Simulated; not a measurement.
{"formula": "Fr3ZnF6", "space_group": "Fm-3m", "property": "band gap", "method": {"name": "HSE06, without phonons or spin–orbit coupling", "program": "dft", "known_error": "We have no test on such magnets, and in our tests on 44 magnetic insulators of 3d metals HSE06 missed the measured gap by 0.7 eV on average."}, "notes": ["The least direct gap is taken within one spin.", "HSE06's band edges were sought on its k-mesh, at points where the ground state's bands lie at or near their edges, and where its own levels pointed to a narrower gap. So a place that symmetry doesn't fix is usually taken from those bands, and is only rough.", "HSE06 with spin–orbit coupling isn't set up here for magnets.", "Spin–orbit coupling, which is left out, may change this gap.", "Coordinates of k are in the reciprocal axes of the conventional cell.", "The remaining notes are on the crystal's structure and ground state.", "Nearly all the compounds of Fr from which the hull is built are copies of like elements' compounds, so a missing competing phase is likelier than usual.", "Without a U, r²SCAN can turn an insulating oxide or halide with moments into a metal.", "r²SCAN can give a metal moments that are too large, or that the real one lacks, and can choose the wrong order."], "caution": "The crystal's structure or ground state is in some doubt; see the notes after the results.", "values": {"band_gap_eV": 0.23, "gap_type": "indirect", "valence_top_at": "L", "conduction_bottom_at": "Γ", "least_direct_gap_eV": 0.43, "least_direct_gap_at": "near k = (0.5, 0, 0)", "band_gap_with_spin_orbit_eV": null, "sizes_of_the_largest_moments_within_atomic_spheres_μB": {"Zn": 0.27, "F": 0.18}}, "structure": {"cell": {"a": 9.532}, "sites": [["Fr", "4a", 0, 0, 0], ["Fr", "8c", 0.25, 0.25, 0.25], ["Zn", "4b", 0.5, 0.5, 0.5], ["F", "24e", 0.2952, 0, 0]], "relaxed_in": "r²SCAN", "starting_structure": "a guess, made by putting other elements into another crystal's structure, with its cell estimated from like compounds, by learned potentials and a fit to DFT's volumes"}, "ground_state": {"method": "r²SCAN", "program": "dft", "energy_above_hull_meV_per_atom": 0, "band_gap_eV": 0.0, "band_gap_with_spin_orbit_eV": 0.0, "magnetic_order": "ferromagnetic", "kind_of_order_is_decided_in_this_method": false}, "notes_on_the_results": {"notes": ["Both edges belong to the minority spin.", "The remaining notes are on the crystal's structure and ground state.", "The crystal's relaxation began in space group C2/m with 10 atoms in the primitive cell, and ended within 0.03 Å of the higher symmetry of space group Fm-3m.", "The magnetic order is undecided, since the lowest states are too close to rank with confidence."]}, "run_times": {"this_property": ["HSE06 single point with band energies, 2 runs (10 atoms, 4×4×4 k-mesh, spin-polarised): 48 s (bands at 2 k-points) and 51 s (bands at 10 k-points) on 32 vCPUs (Intel Xeon)."]}}